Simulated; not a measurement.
{"material": "Cmcm ZrSi₂(010) on I4₁/a CaZnF₄(001)", "family": "metals on semiconductors and insulators", "design": {"substrate": "CaZnF4", "film": "ZrSi2", "fit": 1}, "method": "One abrupt interface between two stoichiometric slabs in vacuum, at 0 K, with the film strained to the substrate. Indices are on the axes of each space group's standard setting. Each crystal was relaxed beforehand in r²SCAN+rVV10 in VASP. The learned potential PET-MAD ranked its faces and endings, and with D3 chose the arrangement, and but for magnetic metals and some other magnets set the film's thinning and inner displacements and each slab's far face, which DFT holds as they are. r²SCAN+rVV10 in our DFT code (PAW, 480 eV, dipole correction) relaxed up to 6 Å on each side of the interface, and the same atoms of each slab alone, for up to three pairs of endings. The values are those of the pair with the highest work of separation less the cost of its two cuts, which is the potential's less what the bare slabs gain in DFT. Band edges are those of the unstrained bulk crystals in HSE06, plus any spin–orbit shift from r²SCAN in VASP, lined up by the atoms' potentials in each slab's middle, and followed to the interface along any field there.", "check_against_measurements": {"summary": "The barriers were compared with published measurements on 249 pairs, whatever face was measured and with a pair's two barriers related by its measured gap, and were 0.45 eV off for electrons and 0.53 for holes (root mean square), with the largest misses on wide gaps. Their differences between two substrates under one metal beat predicting none, though for electrons only narrowly without the gaps of over 5 eV, but those between two metals on one substrate didn't: they were 0.44 eV off against 0.38, though 70% of those measured at 0.2 eV or more had the right sign. The works were compared with those of 62 pairs, mostly from liquid drops on ceramics or glass and then raised by 28% (the median by which the solid metals' calculated surface energies exceed their liquids' measured surface tensions), and were 0.76 J/m² too high on average, most of all on nitrides, SiC and diamond, and their differences were worse than predicting none (1.04 against 0.54 J/m²). The dipole is unchecked. Where two metals' barriers were calculated to differ by 0.65 eV or more, the measured difference was typically a third of that, so a ranking of metals is the calculation's, and may not hold in real contacts. The 25 electron barriers that were calculated at 0.6 eV or less, with 1.5 eV or more for holes, were 0.5 eV too low on average. About a fifth of the library was added after this comparison: most of its magnets, ordered alloys and semimetals, every crystal of over 24 atoms, and those with Pr, Nd or a noble gas. Eleven electron barriers with those metals, seven of them Cr's, were then 0.77 eV off, or 0.43 without Cr on BN, which was 2.2 eV too low. Three more were stopped unfinished.", "properties": {"electron barrier": {"bar": "missed, with an error in a change of substrate of 0.63 eV, against a bar of 0.40 and 1.31 for predicting no change", "least_change_taken_as_resolved": "0.65 eV"}, "hole barrier": {"bar": "missed, with an error in a change of substrate of 0.80 eV, against a bar of 0.40 and 1.71 for predicting no change", "least_change_taken_as_resolved": "0.8 eV"}}, "failed": {"a barrier's change between two metals on one substrate": "an error of 0.44 eV, against a bar of 0.40 and 0.38 for predicting no change", "work of separation": "an error in a change of 1.04 J/m², against a bar of 0.45 and 0.54 for predicting no change"}}, "known_limit": "Against measurements of liquid metals on crystals with a gap, this method's works of separation did worse than predicting no change. They are those of ideal, clean faces, and can be many times the measured ones, above all on diamond, SiC and nitrides. Our DFT code often warns that a k-mesh, which is shifted off Γ, lacks the crystal's symmetry. For 107 bulk crystals with that warning, the HSE06 gaps were within 0.1 eV of VASP's. Its effect on the slabs is untested.", "warnings": ["Nothing tests how far the two crystals would react in time, or whether this interface could be grown. Other faces, endings or oxygen contents can give very different values."], "caution": "Some of these results are doubtful; see the notes after them.", "substrate": {"formula": "CaZnF4", "space_group": "I4_1/a", "lattice_lengths_A": [5.239, 5.239, 10.921], "face": "(001)", "cells_in_the_ending": 1, "outer_planes_before_relaxing": "F₂, CaZn at 1.0 Å, F₂ at 2.0 Å, F₂ at 2.7 Å", "on_the_relaxed_bare_face": "each element's outermost atom lies at a depth of 0.0 Å for F, 0.8 Å for Zn and 1.0 Å for Ca", "hse06_gap_eV": 7.82, "r2scan_rvv10_gap_without_spin_orbit_coupling_eV": 6.02, "spin_orbit_coupling_included": true, "bare_ionisation_energy_eV": 10.41, "bare_electron_affinity_eV": 2.58}, "film": {"formula": "ZrSi2", "space_group": "Cmcm", "lattice_lengths_A": [3.682, 14.811, 3.664], "face": "(010)", "cells_in_the_ending": 1, "outer_planes_before_relaxing": "Zr, Si at 0.8 Å, Si at 2.3 Å", "on_the_relaxed_bare_face": "each element's outermost atom lies at a depth of 0.0 Å for Si and 0.6 Å for Zr", "note": "The lattice lengths are the unstrained crystal's, and the bare levels the strained film's.", "bare_work_function_eV": 4.15}, "fit": "2 cells of ZrSi₂(010) on 1 of CaZnF₄(001), with [10-1] along [100], in 27.5 Å² and 66 atoms; the film is strained by +1.1% and +0.6% in the plane and −0.4% along its normal", "values": {"electron_barrier_eV": 0.34, "hole_barrier_eV": 7.49, "work_of_separation_J_per_m2": 1.09, "shortest_distance_across_A": 2.24, "interface_dipole_eV": 1.23}, "standard_errors": {"electron_barrier_eV": 0.2, "hole_barrier_eV": 0.2, "interface_dipole_eV": 0.2}, "definitions": {"electron_barrier_eV": "The substrate's conduction edge less the Fermi level.", "hole_barrier_eV": "The Fermi level less the substrate's valence edge.", "work_of_separation_J_per_m2": "The energy to part the interface into two relaxed slabs, with the film still strained.", "shortest_distance_across_A": "The shortest distance between an atom of the substrate and one of the film.", "interface_dipole_eV": "How far joining raises the film's levels against the substrate's, from where a common vacuum level puts them.", "standard_errors": "Rough allowances for tied endings, a field in a slab, charge in r²SCAN's bands or a semimetal's gap on the k-mesh. They aren't statistical, and leave out the method's own error."}, "search": ["the learned potential PET-MAD, with D3's dispersion, relaxed 32 placings of 3 pairs of endings, and has a work of separation of 1.61 J/m² for this one", "CaZnF₄ ends, before relaxing and in one cell of its face, in F₂, CaZn at 1.0 Å, F₂ at 2.0 Å, F₂ at 2.7 Å", "ZrSi₂ ends, before relaxing and in one cell of its face, in Zr, Si at 0.8 Å, Si at 2.3 Å"], "other_endings": ["in the same DFT with ZrSi₂ ending in Si₂, Zr at 2.1 Å, Si at 2.9 Å, which ranks 0.10 J/m² behind: electron barrier 1.37 eV, hole barrier 6.45 eV, dipole +1.51 eV and work of separation 1.18 J/m², with a bare work function of 5.46 eV for ZrSi₂ and Si–F nearest across (its joined cell's furthest atom, of F, moved 1.63 Å; less sure, for a rearranged joined cell and the start of a reaction or of mixing)", "in the same DFT with ZrSi₂ ending in Si, Zr at 0.8 Å, Si₂ at 2.9 Å, which ranks 0.20 J/m² behind: electron barrier 2.16 eV, hole barrier 5.67 eV, dipole −0.57 eV and work of separation 0.95 J/m², with a bare work function of 4.17 eV for ZrSi₂ and Zr–F nearest across (its joined cell's furthest atom, of F, moved 0.77 Å)"], "bonding": "shortest distance across 2.24 Å (Zr–F, the film's atom first); contacts within 1.17 times their covalent radii and 0.7 Å of both atoms' shortest: Zr–F 7.3 per nm² at 2.24–2.25 Å", "structure": {"cell_A": [[5.239, 0.0, 0.0], [0.0, 5.239, 0.0], [0.0, 0.0, 46.08]], "symbols": "F F Ca Zn F F F F Ca Zn F F F F Ca Zn F F F F Ca Zn F F F F Ca Zn F F F F Ca Zn F F F F Ca Zn F F Si Si Zr Si Si Zr Si Si Zr Si Si Zr Si Si Zr Si Si Zr Si Si Zr Si Si Zr", "substrate_atoms": 42, "positions_from_the_learned_potential_A": [[4.13, 3.94, 6.59], [1.11, 1.3, 6.59], [2.62, 2.62, 7.6], [5.24, 0.0, 7.4], [3.88, 0.94, 8.44], [1.35, 4.3, 8.44], [1.39, 1.71, 9.35], [3.85, 3.54, 9.35], [2.62, 0.0, 10.26], [5.24, 2.62, 10.31], [0.95, 4.0, 11.26], [4.29, 1.24, 11.26], [1.66, 1.27, 12.03], [3.57, 3.97, 12.03], [0.0, 0.0, 13.03], [2.62, 2.62, 13.03], [1.27, 3.57, 14.03], [3.97, 1.66, 14.03], [3.97, 4.28, 14.76], [1.27, 0.95, 14.76], [0.0, 2.62, 15.76], [2.62, 0.0, 15.76], [3.57, 1.35, 16.76], [1.66, 3.89, 16.76], [4.28, 3.89, 17.49], [0.95, 1.35, 17.49], [2.62, 2.62, 18.49], [0.0, 0.0, 18.49], [3.89, 0.95, 19.49], [1.35, 4.28, 19.49], [1.41, 1.66, 20.32], [3.87, 3.59, 20.27], [2.64, 0.0, 21.19], [0.01, 2.65, 21.13], [1.11, 3.77, 22.33], [4.3, 1.33, 22.22], [1.72, 1.12, 23.14], [3.7, 4.03, 22.98], [5.2, 0.07, 23.97], [2.55, 2.71, 23.72], [1.54, 3.96, 24.88], [3.97, 1.79, 24.84], [0.16, 2.93, 39.48], [2.78, 2.92, 39.49], [4.08, 4.23, 37.32], [4.09, 1.61, 36.59], [0.16, 0.3, 35.04], [0.16, 2.92, 34.25], [1.47, 4.22, 32.11], [4.09, 4.23, 32.12], [2.78, 2.91, 30.0], [0.15, 2.92, 29.16], [4.12, 4.26, 27.48], [1.5, 4.19, 27.09], [2.78, 0.31, 39.48], [0.16, 0.3, 39.49], [1.46, 1.61, 37.32], [1.47, 4.23, 36.59], [2.78, 2.92, 35.04], [2.78, 0.3, 34.25], [4.09, 1.6, 32.11], [1.47, 1.61, 32.12], [0.16, 0.3, 30.0], [2.79, 0.29, 29.15], [1.44, 1.57, 27.52], [4.06, 1.65, 27.07]], "relaxed_positions_A": [[4.13, 3.94, 6.59], [1.11, 1.3, 6.59], [2.62, 2.62, 7.6], [5.24, 0.0, 7.4], [3.88, 0.94, 8.44], [1.35, 4.3, 8.44], [1.39, 1.71, 9.35], [3.85, 3.54, 9.35], [2.62, 0.0, 10.26], [5.24, 2.62, 10.31], [0.95, 4.0, 11.26], [4.29, 1.24, 11.26], [1.66, 1.27, 12.03], [3.57, 3.97, 12.03], [0.0, 0.0, 13.03], [2.62, 2.62, 13.03], [1.27, 3.57, 14.03], [3.97, 1.66, 14.03], [3.97, 4.28, 14.76], [1.27, 0.95, 14.76], [0.0, 2.62, 15.76], [2.62, 0.0, 15.76], [3.57, 1.35, 16.76], [1.66, 3.89, 16.76], [4.28, 3.89, 17.49], [0.95, 1.35, 17.49], [2.62, 2.62, 18.49], [0.0, 0.0, 18.49], [3.89, 0.95, 19.49], [1.35, 4.28, 19.49], [1.36, 1.67, 20.25], [3.88, 3.59, 20.22], [2.62, -0.0, 21.22], [-0.01, 2.63, 21.2], [1.0, 3.91, 22.24], [4.27, 1.28, 22.19], [1.66, 1.2, 23.04], [3.63, 4.0, 22.95], [5.2, 0.02, 23.95], [2.6, 2.64, 23.86], [1.48, 3.86, 24.87], [4.08, 1.81, 24.82], [0.2, 2.92, 39.52], [2.82, 2.91, 39.52], [4.12, 4.23, 37.36], [4.12, 1.61, 36.62], [0.2, 0.29, 35.07], [0.2, 2.91, 34.28], [1.51, 4.22, 32.15], [4.13, 4.22, 32.15], [2.82, 2.91, 30.02], [0.19, 2.92, 29.19], [4.14, 4.23, 27.52], [1.51, 4.21, 27.07], [2.82, 0.3, 39.52], [0.2, 0.29, 39.52], [1.5, 1.61, 37.36], [1.5, 4.23, 36.62], [2.82, 2.91, 35.07], [2.82, 0.29, 34.28], [4.13, 1.6, 32.15], [1.51, 1.6, 32.15], [0.2, 0.29, 30.03], [2.83, 0.28, 29.19], [1.51, 1.59, 27.6], [4.14, 1.61, 27.06]], "largest_force_eV_per_A": 0.056}, "notes_on_the_results": {"warnings": ["The Fermi level has reached r²SCAN's own conduction band, whose carriers hold it back, so the barriers are less sure. The edges are read just behind the relaxed atoms.", "Alone, the slab of ZrSi₂ has rearranged, moving an atom of Si by 1.2 Å. Its bare levels are that slab's, and the work is measured against it."]}, "run_times": ["structure search with the learned potential PET-MAD and D3 (66 atoms): 183 s on 16 vCPUs (AMD EPYC).", "r²SCAN+rVV10 potentials and edges of a bulk crystal in our DFT code (12 atoms): 9 s on 16 vCPUs (AMD EPYC).", "HSE06 band edges of a bulk crystal in our DFT code (12 atoms): 11 s on 16 vCPUs (AMD EPYC).", "r²SCAN+rVV10 relaxation of a slab in our DFT code, 7 runs (24 to 66 atoms): 26 to 322 s each on 16 vCPUs (AMD EPYC).", "r²SCAN+rVV10 single point of a slab in our DFT code, 7 runs (24 to 66 atoms): 11 to 119 s each on 16 vCPUs (AMD EPYC)."]}